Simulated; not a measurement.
{"material": "Fm-3m NbN(100) on P-3m1 CaCd₂Sb₂(0001)", "family": "metals on semiconductors and insulators", "design": {"substrate": "CaCd2Sb2", "film": "NbN", "fit": 1}, "method": "One abrupt interface between two stoichiometric slabs in vacuum, at 0 K, with the film strained to the substrate. Indices are on the axes of each space group's standard setting. Each crystal was relaxed beforehand in r²SCAN+rVV10 in VASP. The learned potential PET-MAD ranked its faces and endings, and with D3 chose the arrangement, and but for magnetic metals and some other magnets set the film's thinning and inner displacements and each slab's far face, which DFT holds as they are. r²SCAN+rVV10 in our DFT code (PAW, 480 eV, dipole correction) relaxed up to 6 Å on each side of the interface, and the same atoms of each slab alone, for up to three pairs of endings. The values are those of the pair with the highest work of separation less the cost of its two cuts, which is the potential's less what the bare slabs gain in DFT. Band edges are those of the unstrained bulk crystals in HSE06, plus any spin–orbit shift from r²SCAN in VASP, lined up by the atoms' potentials in each slab's middle, and followed to the interface along any field there.", "check_against_measurements": {"summary": "The barriers were compared with published measurements on 249 pairs, whatever face was measured and with a pair's two barriers related by its measured gap, and were 0.45 eV off for electrons and 0.53 for holes (root mean square), with the largest misses on wide gaps. Their differences between two substrates under one metal beat predicting none, though for electrons only narrowly without the gaps of over 5 eV, but those between two metals on one substrate didn't: they were 0.44 eV off against 0.38, though 70% of those measured at 0.2 eV or more had the right sign. The works were compared with those of 62 pairs, mostly from liquid drops on ceramics or glass and then raised by 28% (the median by which the solid metals' calculated surface energies exceed their liquids' measured surface tensions), and were 0.76 J/m² too high on average, most of all on nitrides, SiC and diamond, and their differences were worse than predicting none (1.04 against 0.54 J/m²). The dipole is unchecked. Where two metals' barriers were calculated to differ by 0.65 eV or more, the measured difference was typically a third of that, so a ranking of metals is the calculation's, and may not hold in real contacts. The 25 electron barriers that were calculated at 0.6 eV or less, with 1.5 eV or more for holes, were 0.5 eV too low on average. About a fifth of the library was added after this comparison: most of its magnets, ordered alloys and semimetals, every crystal of over 24 atoms, and those with Pr, Nd or a noble gas. Eleven electron barriers with those metals, seven of them Cr's, were then 0.77 eV off, or 0.43 without Cr on BN, which was 2.2 eV too low. Three more were stopped unfinished.", "properties": {"electron barrier": {"bar": "missed, with an error in a change of substrate of 0.63 eV, against a bar of 0.40 and 1.31 for predicting no change", "least_change_taken_as_resolved": "0.65 eV"}, "hole barrier": {"bar": "missed, with an error in a change of substrate of 0.80 eV, against a bar of 0.40 and 1.71 for predicting no change", "least_change_taken_as_resolved": "0.8 eV"}}, "failed": {"a barrier's change between two metals on one substrate": "an error of 0.44 eV, against a bar of 0.40 and 0.38 for predicting no change", "work of separation": "an error in a change of 1.04 J/m², against a bar of 0.45 and 0.54 for predicting no change"}}, "known_limit": "Against measurements of liquid metals on crystals with a gap, this method's works of separation did worse than predicting no change. They are those of ideal, clean faces, and can be many times the measured ones, above all on diamond, SiC and nitrides.", "warnings": ["Nothing tests how far the two crystals would react in time, or whether this interface could be grown. Other faces, endings or oxygen contents can give very different values."], "caution": "Some of these results are doubtful; see the notes after them.", "substrate": {"formula": "CaCd2Sb2", "space_group": "P-3m1", "lattice_lengths_A": [4.666, 4.666, 7.579], "face": "(0001)", "cells_in_the_ending": 1, "outer_planes_before_relaxing": "Cd, Sb at 1.0 Å, Ca at 2.8 Å", "on_the_relaxed_bare_face": "each element's outermost atom lies at a depth of 0.0 Å for Cd, 0.5 Å for Sb and 2.5 Å for Ca", "hse06_gap_eV": 0.58, "r2scan_rvv10_gap_without_spin_orbit_coupling_eV": 0.54, "spin_orbit_coupling_included": true, "bare_ionisation_energy_eV": 4.0, "bare_electron_affinity_eV": 3.42}, "film": {"formula": "NbN", "space_group": "Fm-3m", "lattice_lengths_A": [4.404, 4.404, 4.404], "face": "(100)", "cells_in_the_ending": 1, "outer_planes_before_relaxing": "NbN, NbN at 2.2 Å", "on_the_relaxed_bare_face": "each element's outermost atom lies at a depth of 0.0 Å for N and 0.4 Å for Nb", "note": "The lattice lengths are the unstrained crystal's, and the bare levels the strained film's.", "bare_work_function_eV": 3.12}, "fit": "12 cells of NbN(100) on 6 of CaCd₂Sb₂(0001), with [011] along [11-20], in 113.1 Å² and 234 atoms; the film is strained by +2.0% and −4.7% in the plane and +0.8% along its normal", "values": {"electron_barrier_eV": 0.19, "hole_barrier_eV": 0.39, "work_of_separation_J_per_m2": 0.83, "shortest_distance_across_A": 2.4, "interface_dipole_eV": -0.49}, "standard_errors": {"electron_barrier_eV": 0.2, "hole_barrier_eV": 0.2, "interface_dipole_eV": 0.2}, "definitions": {"electron_barrier_eV": "The substrate's conduction edge less the Fermi level.", "hole_barrier_eV": "The Fermi level less the substrate's valence edge.", "work_of_separation_J_per_m2": "The energy to part the interface into two relaxed slabs, with the film still strained.", "shortest_distance_across_A": "The shortest distance between an atom of the substrate and one of the film.", "interface_dipole_eV": "How far joining raises the film's levels against the substrate's, from where a common vacuum level puts them.", "standard_errors": "Rough allowances for tied endings, a field in a slab, charge in r²SCAN's bands or a semimetal's gap on the k-mesh. They aren't statistical, and leave out the method's own error."}, "search": ["the learned potential PET-MAD, with D3's dispersion, relaxed 32 placings, and has a work of separation of 0.81 J/m² for this one", "CaCd₂Sb₂ ends, before relaxing and in one cell of its face, in Cd, Sb at 1.0 Å, Ca at 2.8 Å", "NbN ends, before relaxing and in one cell of its face, in NbN, NbN at 2.2 Å"], "other_endings": [], "bonding": "shortest distance across 2.40 Å (N–Cd, the film's atom first); contacts within 1.17 times their covalent radii and 0.7 Å of both atoms' shortest: N–Cd 1.8 per nm² at 2.40–2.45 Å, Nb–Cd 5.3 per nm² at 3.00–3.31 Å, Nb–Sb 2.7 per nm² at 3.40–3.45 Å", "structure": {"cell_A": [[-9.332, 0.0, 0.0], [2.333, -12.122, 0.0], [0.0, 0.0, 48.0]], "symbols": "Cd Sb Ca Sb Cd Cd Sb Ca Sb Cd Cd Sb Ca Sb Cd Cd Sb Ca Sb Cd Cd Sb Ca Sb Cd Cd Sb Ca Sb Cd Cd Sb Ca Sb Cd Cd Sb Ca Sb Cd Cd Sb Ca Sb Cd Cd Sb Ca Sb Cd Cd Sb Ca Sb Cd Cd Sb Ca Sb Cd Cd Sb Ca Sb Cd Cd Sb Ca Sb Cd Cd Sb Ca Sb Cd Cd Sb Ca Sb Cd Cd Sb Ca Sb Cd Cd Sb Ca Sb Cd Nb N Nb N Nb N Nb N Nb N Nb N Nb N Nb N Nb N Nb N Nb N Nb N Nb N Nb N Nb N Nb N Nb N Nb N Nb N Nb N Nb N Nb N Nb N Nb N Nb N Nb N Nb N Nb N Nb N Nb N Nb N Nb N Nb N Nb N Nb N Nb N Nb N Nb N Nb N Nb N Nb N Nb N Nb N Nb N Nb N Nb N Nb N Nb N Nb N Nb N Nb N Nb N Nb N Nb N Nb N Nb N Nb N Nb N Nb N Nb N Nb N Nb N Nb N Nb N Nb N Nb N Nb N Nb N Nb N Nb N Nb N Nb N", "substrate_atoms": 90, "positions_from_the_learned_potential_A": [[-2.33, -6.73, 6.98], [-4.67, -5.38, 7.52], [-4.67, -8.08, 9.49], [-2.33, -6.73, 11.26], [-4.67, -5.39, 12.27], [-2.33, -6.73, 14.23], [-4.67, -5.39, 15.25], [-4.67, -8.08, 17.04], [-2.33, -6.73, 18.83], [-4.67, -5.39, 19.85], [-2.33, -6.73, 21.81], [-4.66, -5.4, 22.82], [-4.69, -8.1, 24.57], [-2.25, -6.79, 26.64], [-4.68, -5.47, 27.0], [-4.67, -2.69, 6.98], [-7.0, -1.34, 7.52], [-7.0, -4.04, 9.49], [-4.67, -2.69, 11.26], [-7.0, -1.35, 12.27], [-4.67, -2.69, 14.23], [-7.0, -1.35, 15.25], [-7.0, -4.04, 17.04], [-4.67, -2.69, 18.83], [-7.0, -1.35, 19.85], [-4.67, -2.69, 21.81], [-7.0, -1.32, 22.83], [-6.94, -4.0, 24.48], [-4.71, -2.68, 26.84], [-7.19, -1.36, 27.06], [-7.0, -6.73, 6.98], [-0.0, -5.38, 7.52], [0.0, -8.08, 9.49], [-7.0, -6.73, 11.26], [0.0, -5.39, 12.27], [-7.0, -6.73, 14.23], [0.0, -5.39, 15.25], [0.0, -8.08, 17.04], [-7.0, -6.73, 18.83], [0.0, -5.39, 19.85], [-7.0, -6.73, 21.81], [-0.0, -5.38, 22.79], [0.01, -8.06, 24.53], [-7.06, -6.63, 26.23], [0.05, -5.29, 27.15], [-0.0, -2.69, 6.98], [-2.34, -1.34, 7.52], [-2.33, -4.04, 9.49], [0.0, -2.69, 11.26], [-2.33, -1.35, 12.27], [0.0, -2.69, 14.23], [-2.33, -1.35, 15.25], [-2.33, -4.04, 17.04], [0.0, -2.69, 18.83], [-2.33, -1.35, 19.85], [0.0, -2.69, 21.81], [-2.34, -1.35, 22.85], [-2.38, -4.11, 24.56], [-0.0, -2.76, 26.05], [-2.22, -1.45, 26.99], [-0.0, -10.77, 6.98], [-2.34, -9.42, 7.52], [-2.33, -12.12, 9.49], [0.0, -10.78, 11.26], [-2.33, -9.43, 12.27], [0.0, -10.78, 14.23], [-2.33, -9.43, 15.25], [-4.67, 0.0, 17.04], [0.0, -10.78, 18.83], [-2.33, -9.43, 19.85], [0.0, -10.78, 21.81], [-2.33, -9.45, 22.87], [-4.68, -0.09, 24.62], [0.16, -10.77, 26.8], [-2.3, -9.54, 26.63], [-4.67, -10.77, 6.98], [-7.0, -9.42, 7.52], [-7.0, -12.12, 9.49], [-4.67, -10.78, 11.26], [-7.0, -9.43, 12.27], [-4.67, -10.78, 14.23], [-7.0, -9.43, 15.25], [0.0, 0.0, 17.04], [-4.67, -10.78, 18.83], [-7.0, -9.43, 19.85], [-4.67, -10.78, 21.81], [-7.0, -9.41, 22.8], [-7.01, -12.01, 24.55], [-4.79, -10.7, 26.66], [-6.98, -9.12, 27.25], [-6.89, -11.64, 40.73], [0.99, -10.12, 41.02], [0.99, -10.12, 38.81], [-6.88, -11.63, 38.59], [-6.89, -11.64, 36.42], [0.99, -10.12, 36.42], [0.9, -10.21, 34.25], [-6.77, -11.54, 34.16], [-6.98, -11.69, 31.92], [1.12, -10.0, 31.99], [0.87, -10.24, 29.82], [-6.85, -11.61, 29.7], [-0.08, -2.55, 40.73], [-1.54, -1.03, 41.02], [-1.54, -1.03, 38.81], [-0.08, -2.54, 38.59], [-0.09, -2.55, 36.42], [-1.54, -1.03, 36.42], [-1.42, -0.88, 34.29], [-0.07, -2.54, 34.2], [-0.09, -2.57, 31.93], [-1.63, -1.11, 32.07], [-1.45, -0.97, 29.96], [-0.07, -2.54, 29.72], [-0.28, -5.58, 40.73], [-1.73, -4.06, 41.02], [-1.73, -4.06, 38.81], [-0.27, -5.57, 38.59], [-0.28, -5.58, 36.42], [-1.74, -4.06, 36.42], [-1.84, -4.14, 34.34], [-0.36, -5.64, 34.11], [-0.18, -5.51, 31.88], [-1.71, -4.05, 32.11], [-1.67, -4.05, 29.96], [-0.27, -5.59, 29.61], [-0.47, -8.61, 40.73], [-1.92, -7.09, 41.02], [-1.93, -7.09, 38.81], [-0.46, -8.6, 38.59], [-0.48, -8.61, 36.42], [-1.93, -7.09, 36.42], [-1.95, -7.13, 34.31], [-0.33, -8.5, 34.16], [-0.54, -8.7, 31.88], [-1.89, -7.07, 31.99], [-2.04, -7.16, 29.73], [-0.44, -8.59, 29.69], [-3.78, -11.64, 40.73], [-5.23, -10.12, 41.02], [-5.23, -10.12, 38.81], [-3.77, -11.63, 38.59], [-3.78, -11.64, 36.42], [-5.24, -10.12, 36.42], [-5.17, -10.03, 34.32], [-3.64, -11.51, 34.19], [-3.84, -11.74, 31.95], [-5.25, -10.15, 32.01], [-5.1, -10.06, 29.78], [-3.74, -11.67, 29.79], [-6.3, -2.55, 40.73], [-7.76, -1.03, 41.02], [-7.76, -1.03, 38.81], [-6.3, -2.54, 38.59], [-6.31, -2.55, 36.42], [-7.76, -1.03, 36.42], [-7.6, -0.92, 34.31], [-6.43, -2.67, 34.22], [-6.19, -2.44, 32.02], [-7.82, -1.07, 32.12], [-7.82, -1.04, 29.98], [-6.38, -2.59, 29.85], [-6.5, -5.58, 40.73], [-7.95, -4.06, 41.02], [-7.95, -4.06, 38.81], [-6.49, -5.57, 38.59], [-6.5, -5.58, 36.42], [-7.96, -4.06, 36.42], [-8.05, -4.19, 34.3], [-6.35, -5.46, 34.2], [-6.59, -5.69, 31.96], [-7.85, -3.99, 32.09], [-8.01, -4.09, 29.97], [-6.46, -5.53, 29.78], [-6.69, -8.61, 40.73], [1.19, -7.09, 41.02], [1.18, -7.09, 38.81], [-6.69, -8.6, 38.59], [-6.7, -8.61, 36.42], [1.18, -7.09, 36.42], [1.3, -6.98, 34.26], [-6.79, -8.69, 34.14], [-6.58, -8.51, 31.88], [1.07, -7.2, 32.0], [1.27, -7.01, 29.87], [-6.67, -8.59, 29.65], [-0.67, -11.64, 40.73], [-2.12, -10.12, 41.02], [-2.12, -10.12, 38.81], [-0.66, -11.63, 38.59], [-0.67, -11.64, 36.42], [-2.13, -10.12, 36.42], [-1.98, -9.98, 34.29], [-0.79, -11.74, 34.22], [-0.54, -11.52, 32.01], [-2.21, -10.2, 32.04], [-2.06, -10.09, 29.92], [-0.73, -11.71, 29.85], [-3.19, -2.55, 40.73], [-4.65, -1.03, 41.02], [-4.65, -1.03, 38.81], [-3.19, -2.54, 38.59], [-3.2, -2.55, 36.42], [-4.65, -1.03, 36.42], [-4.76, -1.13, 34.25], [-3.04, -2.41, 34.21], [-3.3, -2.65, 32.0], [-4.51, -0.93, 32.04], [-4.73, -1.16, 29.91], [-3.1, -2.51, 29.84], [-3.39, -5.58, 40.73], [-4.84, -4.06, 41.02], [-4.84, -4.06, 38.81], [-3.38, -5.57, 38.59], [-3.39, -5.58, 36.42], [-4.85, -4.06, 36.42], [-4.71, -3.94, 34.26], [-3.46, -5.66, 34.13], [-3.34, -5.51, 31.86], [-4.96, -4.16, 32.02], [-4.75, -3.95, 29.86], [-3.37, -5.53, 29.67], [-3.58, -8.61, 40.73], [-5.03, -7.09, 41.02], [-5.04, -7.09, 38.81], [-3.57, -8.6, 38.59], [-3.59, -8.61, 36.42], [-5.04, -7.09, 36.42], [-5.14, -7.19, 34.3], [-3.56, -8.59, 34.07], [-3.58, -8.6, 31.78], [-4.94, -7.01, 32.05], [-5.04, -7.1, 29.9], [-3.56, -8.61, 29.52]], "relaxed_positions_A": [[-2.33, -6.73, 6.98], [-4.67, -5.38, 7.52], [-4.67, -8.08, 9.49], [-2.33, -6.73, 11.26], [-4.67, -5.39, 12.27], [-2.33, -6.73, 14.23], [-4.67, -5.39, 15.25], [-4.67, -8.08, 17.04], [-2.33, -6.73, 18.83], [-4.67, -5.39, 19.85], [-2.33, -6.73, 21.81], [-4.67, -5.4, 22.82], [-4.69, -8.08, 24.62], [-2.28, -6.74, 26.47], [-4.66, -5.45, 27.15], [-4.67, -2.69, 6.98], [-7.0, -1.34, 7.52], [-7.0, -4.04, 9.49], [-4.67, -2.69, 11.26], [-7.0, -1.35, 12.27], [-4.67, -2.69, 14.23], [-7.0, -1.35, 15.25], [-7.0, -4.04, 17.04], [-4.67, -2.69, 18.83], [-7.0, -1.35, 19.85], [-4.67, -2.69, 21.81], [-6.99, -1.34, 22.83], [-7.0, -4.03, 24.57], [-4.66, -2.73, 26.54], [-7.01, -1.37, 27.16], [-7.0, -6.73, 6.98], [-0.0, -5.38, 7.52], [0.0, -8.08, 9.49], [-7.0, -6.73, 11.26], [0.0, -5.39, 12.27], [-7.0, -6.73, 14.23], [0.0, -5.39, 15.25], [0.0, -8.08, 17.04], [-7.0, -6.73, 18.83], [0.0, -5.39, 19.85], [-7.0, -6.73, 21.81], [-0.0, -5.39, 22.8], [0.01, -8.09, 24.59], [-7.06, -6.68, 26.41], [-0.01, -5.32, 27.27], [-0.0, -2.69, 6.98], [-2.34, -1.34, 7.52], [-2.33, -4.04, 9.49], [0.0, -2.69, 11.26], [-2.33, -1.35, 12.27], [0.0, -2.69, 14.23], [-2.33, -1.35, 15.25], [-2.33, -4.04, 17.04], [0.0, -2.69, 18.83], [-2.33, -1.35, 19.85], [0.0, -2.69, 21.81], [-2.34, -1.34, 22.83], [-2.34, -4.05, 24.6], [-0.01, -2.69, 26.35], [-2.33, -1.39, 27.25], [-0.0, -10.77, 6.98], [-2.34, -9.42, 7.52], [-2.33, -12.12, 9.49], [0.0, -10.78, 11.26], [-2.33, -9.43, 12.27], [0.0, -10.78, 14.23], [-2.33, -9.43, 15.25], [-4.67, 0.0, 17.04], [0.0, -10.78, 18.83], [-2.33, -9.43, 19.85], [0.0, -10.78, 21.81], [-2.34, -9.44, 22.83], [-4.66, -0.0, 24.66], [0.06, -10.74, 26.72], [-2.37, -9.43, 27.02], [-4.67, -10.77, 6.98], [-7.0, -9.42, 7.52], [-7.0, -12.12, 9.49], [-4.67, -10.78, 11.26], [-7.0, -9.43, 12.27], [-4.67, -10.78, 14.23], [-7.0, -9.43, 15.25], [0.0, 0.0, 17.04], [-4.67, -10.78, 18.83], [-7.0, -9.43, 19.85], [-4.67, -10.78, 21.81], [-7.0, -9.43, 22.81], [-7.02, -12.08, 24.6], [-4.74, -10.75, 26.56], [-6.96, -9.27, 27.33], [-6.83, -11.73, 40.85], [1.05, -10.22, 41.14], [1.05, -10.21, 38.93], [-6.82, -11.72, 38.71], [-6.83, -11.73, 36.54], [1.04, -10.22, 36.54], [1.01, -10.31, 34.38], [-6.67, -11.59, 34.25], [-6.87, -11.73, 31.99], [1.17, -10.08, 32.12], [1.01, -10.3, 29.95], [-6.73, -11.65, 29.73], [-0.02, -2.64, 40.85], [-1.48, -1.12, 41.14], [-1.48, -1.12, 38.93], [-0.02, -2.63, 38.71], [-0.03, -2.64, 36.54], [-1.48, -1.12, 36.54], [-1.34, -0.95, 34.4], [-0.06, -2.67, 34.3], [0.05, -2.56, 32.06], [-1.57, -1.17, 32.17], [-1.36, -0.98, 30.06], [-0.11, -2.65, 29.85], [-0.22, -5.67, 40.85], [-1.67, -4.15, 41.14], [-1.67, -4.15, 38.93], [-0.21, -5.66, 38.71], [-0.22, -5.67, 36.54], [-1.68, -4.15, 36.54], [-1.75, -4.21, 34.43], [-0.31, -5.72, 34.17], [-0.15, -5.62, 31.89], [-1.57, -4.09, 32.17], [-1.78, -4.19, 30.03], [-0.26, -5.67, 29.64], [-0.41, -8.7, 40.85], [-1.87, -7.19, 41.14], [-1.87, -7.18, 38.93], [-0.41, -8.69, 38.71], [-0.42, -8.7, 36.54], [-1.87, -7.18, 36.54], [-1.86, -7.18, 34.43], [-0.35, -8.68, 34.26], [-0.52, -8.81, 31.98], [-1.84, -7.17, 32.07], [-1.94, -7.21, 29.87], [-0.33, -8.64, 29.78], [-3.72, -11.73, 40.85], [-5.17, -10.22, 41.14], [-5.17, -10.21, 38.93], [-3.71, -11.72, 38.71], [-3.72, -11.73, 36.54], [-5.18, -10.22, 36.54], [-5.03, -10.06, 34.43], [-3.7, -11.73, 34.3], [-3.79, -11.8, 32.01], [-5.2, -10.2, 32.1], [-5.01, -10.16, 29.9], [-3.67, -11.74, 29.83], [-6.25, -2.64, 40.85], [-7.7, -1.12, 41.14], [-7.7, -1.12, 38.93], [-6.24, -2.63, 38.71], [-6.25, -2.64, 36.54], [-7.71, -1.12, 36.54], [-7.75, -1.13, 34.45], [-6.38, -2.74, 34.28], [-6.16, -2.56, 32.04], [-7.69, -1.1, 32.19], [-7.82, -1.15, 30.04], [-6.35, -2.67, 29.77], [-6.44, -5.67, 40.85], [-7.89, -4.15, 41.14], [-7.9, -4.15, 38.93], [-6.43, -5.66, 38.71], [-6.44, -5.67, 36.54], [-7.9, -4.15, 36.54], [-8.01, -4.31, 34.42], [-6.36, -5.62, 34.27], [-6.5, -5.79, 32.0], [-7.82, -4.11, 32.16], [-7.95, -4.13, 30.04], [-6.43, -5.63, 29.75], [-6.63, -8.7, 40.85], [1.24, -7.19, 41.14], [1.24, -7.18, 38.93], [-6.63, -8.69, 38.71], [-6.64, -8.7, 36.54], [1.24, -7.18, 36.54], [1.29, -7.1, 34.42], [-6.68, -8.72, 34.24], [-6.58, -8.57, 31.92], [1.12, -7.26, 32.12], [1.32, -7.1, 29.95], [-6.6, -8.69, 29.68], [-0.61, -11.73, 40.85], [-2.06, -10.22, 41.14], [-2.06, -10.21, 38.93], [-0.6, -11.72, 38.71], [-0.61, -11.73, 36.54], [-2.07, -10.22, 36.54], [-2.04, -10.15, 34.42], [-0.71, -11.81, 34.34], [-0.51, -11.58, 32.15], [-2.19, -10.29, 32.16], [-1.94, -10.14, 30.02], [-0.66, -11.78, 29.96], [-3.13, -2.64, 40.85], [-4.59, -1.12, 41.14], [-4.59, -1.12, 38.93], [-3.13, -2.63, 38.71], [-3.14, -2.64, 36.54], [-4.6, -1.12, 36.54], [-4.69, -1.27, 34.4], [-3.0, -2.52, 34.32], [-3.18, -2.73, 32.08], [-4.48, -1.04, 32.17], [-4.72, -1.26, 30.05], [-3.14, -2.61, 29.89], [-3.33, -5.67, 40.85], [-4.78, -4.15, 41.14], [-4.78, -4.15, 38.93], [-3.32, -5.66, 38.71], [-3.33, -5.67, 36.54], [-4.79, -4.15, 36.54], [-4.7, -4.02, 34.39], [-3.38, -5.69, 34.23], [-3.23, -5.59, 31.94], [-4.87, -4.25, 32.13], [-4.85, -4.13, 30.01], [-3.37, -5.64, 29.66], [-3.52, -8.7, 40.85], [-4.98, -7.19, 41.14], [-4.98, -7.18, 38.93], [-3.52, -8.69, 38.71], [-3.53, -8.7, 36.54], [-4.98, -7.18, 36.54], [-5.02, -7.24, 34.42], [-3.45, -8.62, 34.14], [-3.53, -8.69, 31.86], [-4.87, -7.1, 32.1], [-4.93, -7.17, 29.96], [-3.48, -8.7, 29.55]], "largest_force_eV_per_A": 0.076}, "notes_on_the_results": {"warnings": ["The Fermi level has reached r²SCAN's own conduction band, whose carriers hold it back, so the barriers are less sure. The edges are read just behind the relaxed atoms."]}, "run_times": ["structure search with the learned potential PET-MAD and D3 (234 atoms): 377 s on 16 vCPUs (AMD EPYC).", "r²SCAN+rVV10 potentials and edges of a bulk crystal in our DFT code (5 atoms): 4 s on 16 vCPUs (AMD EPYC).", "HSE06 band edges of a bulk crystal in our DFT code (5 atoms): 7 s on 16 vCPUs (AMD EPYC).", "r²SCAN+rVV10 relaxation of a slab in our DFT code, 4 runs (90 to 234 atoms): 99 to 3,670 s each on 16 vCPUs (AMD EPYC, Intel Xeon).", "r²SCAN+rVV10 single point of a slab in our DFT code (234 atoms): 591 s on 60 vCPUs (Intel Xeon).", "r²SCAN+rVV10 single point of a slab in our DFT code, 2 runs (90 to 144 atoms): 193 to 640 s each on 16 vCPUs (AMD EPYC, Intel Xeon)."]}